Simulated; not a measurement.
{"material": "amorphous Si₇₆Sr₁₅Ti₉ oxynitride with 7% N", "family": "silicate, aluminate and oxynitride glasses", "design": {"Al": 0, "Mg": 0, "Sr": 15, "La": 0, "Y": 0, "Sc": 0, "Ta": 0, "Ti": 9, "nitrogen": 7}, "nominal_atomic_percent": {"Si": 27.27, "Sr": 5.38, "Ti": 3.23, "O": 59.64, "N": 4.49}, "method": "One small cell of this glass, which a learned potential quenched from the melt. r²SCAN in the DFT code relaxed the atoms without spin, in a cell whose volume the potential had set, and HSE06 was run on the result. A gap lies between a cell's highest filled and lowest empty levels at Γ, so tail and defect states count. The formation energy is from the elements' crystals and O₂ and N₂ molecules, with no correction. The quench is many orders of magnitude faster than any real melt's, and the glass has no hydrogen or pores, so a deposited film may be denser or lighter. This composition may crystallise, unmix or lose nitrogen when it is really melted.", "check_against_measurements": "None of these values has been checked against measurements.", "atoms_in_the_cell": {"N": 4, "O": 49, "Si": 23, "Sr": 5, "Ti": 2}, "shows_crystalline_order": false, "formation_energy_ev_per_atom": -2.826, "r2scan_gap_ev": 2.14, "hse06_gap_ev": 3.374, "relaxation": {"converged": true, "steps": 7, "energy_change_ev": -0.152, "largest_force_left_ev_per_angstrom": 0.052}, "structure_from_the_learned_potential": {"cubic_cell_side_angstrom": 10.745, "positions_angstrom": {"N": [[8.899, 5.09, 3.969], [1.703, 6.463, 0.045], [10.678, 5.406, 6.827], [7.751, 0.201, 8.548]], "O": [[5.726, 5.781, 2.17], [5.415, 10.288, 4.489], [6.03, 6.733, 7.594], [5.216, 8.229, 3.003], [5.189, 1.156, 9.012], [3.199, 10.011, 3.112], [2.413, 4.406, 9.159], [10.07, 1.24, 0.346], [9.882, 7.72, 4.185], [9.119, 4.711, 8.909], [8.51, 7.601, 8.235], [3.621, 4.584, 0.776], [10.362, 2.77, 7.514], [6.563, 7.874, 0.728], [6.626, 5.265, 9.68], [8.216, 4.142, 6.533], [6.659, 0.951, 6.195], [1.766, 1.296, 4.16], [2.991, 10.407, 9.047], [3.238, 6.638, 2.26], [5.496, 2.437, 2.299], [2.726, 0.827, 0.659], [1.065, 7.887, 2.394], [3.042, 2.191, 7.941], [4.067, 4.214, 3.345], [9.277, 9.63, 1.249], [1.584, 6.944, 4.908], [9.24, 2.76, 4.522], [6.897, 1.289, 0.164], [0.844, 4.223, 4.165], [6.57, 3.735, 4.436], [7.629, 7.398, 3.127], [8.972, 10.513, 5.962], [7.214, 2.867, 8.901], [10.288, 3.285, 2.164], [7.872, 1.376, 2.446], [4.792, 4.326, 7.992], [4.143, 0.217, 6.73], [4.659, 2.044, 4.82], [2.69, 4.404, 6.485], [0.798, 9.905, 10.463], [6.892, 9.09, 6.742], [4.189, 6.298, 9.54], [1.008, 9.494, 4.485], [7.836, 6.89, 5.682], [0.653, 0.022, 2.265], [2.926, 8.837, 0.631], [8.211, 3.76, 0.424], [5.651, 10.574, 1.969]], "Si": [[9.65, 4.168, 7.401], [5.192, 0.705, 5.595], [7.777, 4.156, 9.656], [2.944, 5.493, 10.261], [2.442, 10.228, 10.607], [3.838, 0.789, 8.236], [1.729, 10.605, 3.493], [5.228, 3.129, 3.771], [4.78, 9.754, 3.102], [2.206, 7.49, 1.268], [0.75, 7.948, 3.984], [8.58, 6.721, 4.263], [10.561, 10.497, 0.882], [7.67, 10.56, 6.921], [10.107, 3.914, 3.65], [3.24, 3.808, 7.878], [4.18, 5.345, 2.135], [5.427, 5.684, 8.67], [8.072, 3.898, 4.966], [6.289, 7.324, 2.15], [6.79, 1.344, 9.23], [6.401, 1.228, 1.704], [7.372, 7.566, 7.106]], "Sr": [[0.222, 1.104, 6.103], [2.128, 2.633, 2.038], [7.877, 9.058, 10.109], [8.399, 9.883, 3.627], [10.671, 6.69, 8.975]], "Ti": [[8.975, 2.352, 1.234], [1.297, 5.276, 5.674]]}}, "structure_relaxed_by_dft": {"cubic_cell_side_angstrom": 10.745, "positions_angstrom": {"N": [[8.878, 5.063, 3.982], [1.737, 6.537, 0.003], [10.694, 5.354, 6.77], [7.78, 0.196, 8.545]], "O": [[5.722, 5.787, 2.244], [5.337, 10.32, 4.503], [6.067, 6.75, 7.596], [5.198, 8.241, 3.052], [5.213, 1.162, 9.017], [3.147, 10.007, 3.109], [2.421, 4.489, 9.141], [10.006, 1.238, 0.346], [9.899, 7.668, 4.144], [9.172, 4.662, 8.885], [8.552, 7.597, 8.23], [3.623, 4.624, 0.781], [10.346, 2.716, 7.447], [6.484, 7.85, 0.754], [6.688, 5.289, 9.656], [8.197, 4.129, 6.548], [6.632, 0.947, 6.209], [1.715, 1.275, 4.172], [2.995, 10.443, 9.063], [3.249, 6.672, 2.259], [5.481, 2.409, 2.321], [2.752, 0.88, 0.665], [1.065, 7.906, 2.365], [3.053, 2.232, 8.025], [4.037, 4.208, 3.339], [9.287, 9.575, 1.177], [1.606, 6.926, 4.88], [9.202, 2.74, 4.54], [6.901, 1.272, 0.174], [0.824, 4.191, 4.14], [6.55, 3.714, 4.433], [7.631, 7.415, 3.138], [8.992, 10.548, 5.961], [7.229, 2.856, 8.902], [10.261, 3.227, 2.187], [7.847, 1.331, 2.434], [4.809, 4.35, 7.997], [4.096, 0.275, 6.749], [4.615, 2.067, 4.838], [2.691, 4.38, 6.488], [0.815, 9.97, 10.441], [6.945, 9.093, 6.738], [4.262, 6.318, 9.565], [0.942, 9.484, 4.449], [7.881, 6.891, 5.685], [0.616, 0.039, 2.236], [2.932, 8.898, 0.652], [8.229, 3.76, 0.413], [5.602, 10.56, 1.964]], "Si": [[9.664, 4.12, 7.364], [5.16, 0.728, 5.613], [7.814, 4.149, 9.634], [2.976, 5.551, 10.251], [2.455, 10.285, 10.628], [3.846, 0.829, 8.267], [1.679, 10.604, 3.477], [5.204, 3.124, 3.773], [4.736, 9.761, 3.115], [2.23, 7.528, 1.258], [0.762, 7.918, 3.961], [8.581, 6.702, 4.254], [10.539, 10.485, 0.849], [7.687, 10.58, 6.915], [10.073, 3.866, 3.671], [3.256, 3.841, 7.891], [4.175, 5.364, 2.146], [5.468, 5.697, 8.667], [8.055, 3.878, 4.979], [6.267, 7.337, 2.197], [6.815, 1.331, 9.227], [6.369, 1.198, 1.702], [7.413, 7.572, 7.099]], "Sr": [[0.335, 0.975, 6.25], [2.089, 2.648, 2.043], [7.794, 9.006, 10.094], [8.568, 9.895, 3.623], [10.692, 6.677, 8.912]], "Ti": [[8.942, 2.332, 1.238], [1.311, 5.238, 5.64]]}}, "run_times": ["a learned potential's quench at 7 K/ps in LAMMPS, 4 melts to a run, 4 runs (399 to 401 atoms): 3,198 to 4,143 s each on 4 vCPUs (AMD EPYC).", "a learned potential's quench of 6 small cells in LAMMPS (81 atoms): 224 s on 4 vCPUs (AMD EPYC).", "r²SCAN relaxation, 6 runs (78 to 83 atoms): 26 to 60 s each on 16 vCPUs (AMD EPYC).", "r²SCAN single point, 6 runs (78 to 83 atoms): 7 to 14 s each on 16 vCPUs (AMD EPYC, Intel Xeon).", "HSE06 single point, 6 runs (78 to 83 atoms): 12 to 38 s each on 16 vCPUs (AMD EPYC, Intel Xeon)."]}